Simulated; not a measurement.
{"formula": "BaLu2PdO5", "space_group": "P4/mbm", "property": "effective masses", "method": {"name": "r²SCAN without spin–orbit coupling or phonons, as the bare bands' conductivity masses, averaged over each edge's carriers at 300 K", "program": "The DFT code and BoltzTraP2 26.3.1", "known_error": "We have no test on the edges of a gap that may lie between d levels, whose masses depend strongly on the functional."}, "notes": ["A carrier's mass is the harmonic mean over directions.", "The distance to the next band is the least at one k-point, among the states within 0.1 eV of the edge.", "r²SCAN puts lutetium's filled 4f level too high, so it may form the valence top here or mix into it, where a real crystal's doesn't.", "Coordinates of k are in the reciprocal axes of the conventional cell.", "The remaining notes are on the crystal's structure and ground state.", "In our tests on compounds of Rh, Ir, Pd, Pt or Au with oxygen or a halogen, the gap in r²SCAN was typically 30 to 50% narrower than HSE06's, which may itself be too wide."], "structure": {"cell": {"a": 6.411, "c": 5.838}, "sites": [["Ba", "2a", 0, 0, 0], ["Lu", "4h", 0.1732, 0.6732, 0.5], ["Pd", "2d", 0, 0.5, 0], ["O", "2b", 0, 0, 0.5], ["O", "8k", 0.3591, 0.8591, 0.2629]], "relaxed_in": "r²SCAN", "starting_structure": "a guess, made by putting other elements into another crystal's structure, and relaxing or resizing it with learned potentials"}, "values": {"electron_mass_mₑ": 2.7, "electron_masses_by_direction_mₑ": {"in the ab plane": 7.6, "along c": 1.2}, "electron_density_of_states_mass_mₑ": 8.1, "effective_density_of_conduction_states_at_300_K_per_cm3": 5.7e+20, "conduction_bottom_at": "near k = (0.3, 0.3, 0.5)", "distance_to_the_next_conduction_band_eV": 0.0, "hole_mass_mₑ": 2.9, "hole_masses_by_direction_mₑ": {"in the ab plane": 3.2, "along c": 2.3}, "hole_density_of_states_mass_mₑ": 4.3, "effective_density_of_valence_states_at_300_K_per_cm3": 2.2e+20, "valence_top_at": "Z", "distance_to_the_next_valence_band_eV": 0.0}, "ground_state": {"method": "r²SCAN", "program": "dft", "energy_above_hull_meV_per_atom": 37, "magnetic_order": "none"}, "run_times": {"this_property": ["r²SCAN single point with band energies, 2 runs (18 atoms, 36 k-points): 16 s (bands at 2 k-points) and 45 s (bands at 36 k-points) on 4 vCPUs (Intel Xeon).", "r²SCAN single point with band energies, 4 runs (18 atoms, 36 k-points): from 32 s (bands at 249 k-points) to 53 s (bands at 320 k-points) on 16 vCPUs (Intel Xeon), summing to 2.8 min.", "BoltzTraP2, band interpolation and Boltzmann transport (18 atoms, 8 bands, 450 irreducible k-points): 5 s on 4 vCPUs (AMD EPYC).", "Together these used 48 vCPU-minutes."]}}